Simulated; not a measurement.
{"material": "R3c LiNbO₃(11-20) on I4/mmm Ba₂HfS₄(101)", "family": "junctions of semiconductors and insulators", "design": {"substrate": "Ba2HfS4", "film": "LiNbO3", "fit": 1}, "method": "One abrupt interface between two stoichiometric slabs in vacuum, at 0 K, with the film strained to the substrate. Indices are on the axes of each space group's standard setting. Each crystal was relaxed beforehand in r²SCAN+rVV10 in VASP. The learned potential PET-MAD ranked its faces and endings, and with D3 chose the arrangement, and but for magnetic metals and some other magnets set the film's thinning and inner displacements and each slab's far face, which DFT holds as they are. r²SCAN+rVV10 in our DFT code (PAW, 480 eV, dipole correction) relaxed up to 6 Å on each side of the interface, and the same atoms of each slab alone, for up to three pairs of endings. The values are those of the pair with the highest work of separation less the cost of its two cuts, which is the potential's less what the bare slabs gain in DFT. That pair's bare film is then compared, by its shape, with a table, made once beforehand, of the substrates that this library's calculations relaxed for the same cut of its face. Here the most like of them lies clearly above the lowest in a cell that tiles this one, of those with no more paired anions. So the film is also started from that lowest slab, strained to fit, and relaxed and run in the same way as the search's. It ends 0.16 J/m² lower, so the work of separation, the film's bare levels and the dipole are that film's. The field that carries the film's band edges to the interface in the joined cell is still fitted with the search's own film. Band edges are those of the unstrained bulk crystals in HSE06, plus any spin–orbit shift, lined up by the atoms' potentials in each slab's middle, and followed to the interface along any field there. The spin–orbit shifts of Ba₂HfS₄ and LiNbO₃ are from r²SCAN in VASP.", "check_against_measurements": {"summary": "The valence offsets were compared with published measurements on 103 pairs, whatever face was measured, and the conduction offsets on 40, many of them derived from measured gaps. They were 0.91 and 0.93 eV off (root mean square). Half of the valence offsets were within 0.38 eV, but 19 missed by over 1 eV, and the worst by 3.9 eV. Sorted afterwards, those with a face that is said to be made neutral by a partly filled plane, or with a warning of a field, did no better than predicting no change, and those with a gap of over 6 eV were about 1.2 eV off. The work and the dipole are unchecked. About a fifth of the library was added after this comparison: most of its magnets, ordered alloys and semimetals, every crystal of over 24 atoms, and those with Pr, Nd or a noble gas.", "properties": {"valence offset": {"bar": "missed, with a mean error in a change of 0.92 eV, against a bar of 0.35 and 1.76 for predicting no change", "least_change_taken_as_resolved": "0.95 eV"}, "conduction offset": {"bar": "missed, with a mean error in a change of 0.70 eV, against a bar of 0.35 and 1.42 for predicting no change", "least_change_taken_as_resolved": "0.95 eV"}}}, "known_limit": "Our DFT code often warns that a k-mesh, which is shifted off Γ, lacks the crystal's symmetry. For 107 bulk crystals with that warning, the HSE06 gaps were within 0.1 eV of VASP's. Its effect on the slabs is untested.", "warnings": ["Nothing tests how far the two crystals would react in time, or whether this interface could be grown. Other faces, endings or oxygen contents can give very different values."], "caution": "Some of these results are doubtful; see the notes after them.", "substrate": {"formula": "Ba2HfS4", "space_group": "I4/mmm", "lattice_lengths_A": [4.922, 4.922, 15.737], "face": "(101)", "cells_in_the_ending": 2, "outer_planes_before_relaxing": "Ba, S₂ at 0.9 Å, Hf₂S₂ at 1.7 Å, S₂ at 2.4 Å", "on_the_relaxed_bare_face": "each element's outermost atom lies at a depth of 0.0 Å for Ba, 0.5 Å for S and 1.2 Å for Hf", "hse06_gap_eV": 1.62, "r2scan_rvv10_gap_without_spin_orbit_coupling_eV": 1.15, "spin_orbit_coupling_included": true, "bare_ionisation_energy_eV": 5.17, "bare_electron_affinity_eV": 3.55}, "film": {"formula": "LiNbO3", "space_group": "R3c", "lattice_lengths_A": [5.112, 5.112, 13.817], "face": "(11-20)", "cells_in_the_ending": 1, "outer_planes_before_relaxing": "O₂, O at 0.3 Å, Li₂Nb₂ at 1.0 Å, O₂ at 1.8 Å", "on_the_relaxed_bare_face": "each element's outermost atom lies at a depth of 0.0 Å for Li, 0.1 Å for O and 1.4 Å for Nb", "note": "The lattice lengths are the unstrained crystal's, and the bare levels the strained film's.", "hse06_gap_eV": 4.98, "r2scan_rvv10_gap_without_spin_orbit_coupling_eV": 4.02, "spin_orbit_coupling_included": true, "bare_ionisation_energy_eV": 8.63, "bare_electron_affinity_eV": 3.65}, "fit": "2 cells of LiNbO₃(11-20) on 2 of Ba₂HfS₄(101), with [1-100] along [11-1], in 81.2 Å² and 230 atoms; the film is strained by +2.4% and −2.9% in the plane and +0.2% along its normal", "values": {"valence_offset_eV": -2.38, "conduction_offset_eV": 0.98, "work_of_separation_J_per_m2": 1.1, "shortest_distance_across_A": 1.99, "interface_dipole_eV": 1.09, "alignment": "straddling (type I), with the lower conduction edge in Ba₂HfS₄ and the higher valence edge in Ba₂HfS₄"}, "standard_errors": {}, "definitions": {"valence_offset_eV": "The film's valence edge less the substrate's.", "conduction_offset_eV": "The film's conduction edge less the substrate's.", "work_of_separation_J_per_m2": "The energy to part the interface into two relaxed slabs, with the film still strained.", "shortest_distance_across_A": "The shortest distance between an atom of the substrate and one of the film.", "interface_dipole_eV": "How far joining raises the film's levels against the substrate's, from where a common vacuum level puts them."}, "search": ["the learned potential PET-MAD, with D3's dispersion, relaxed 96 placings of 6 pairs of endings, and has a work of separation of 1.37 J/m² for this one, against its own bare slabs", "Ba₂HfS₄(101) is made neutral by a partly filled outer plane, and ends, before relaxing and in 2 cells of its face, in Ba, S₂ at 0.9 Å, Hf₂S₂ at 1.7 Å, S₂ at 2.4 Å", "LiNbO₃ ends, before relaxing and in one cell of its face, in O₂, O at 0.3 Å, Li₂Nb₂ at 1.0 Å, O₂ at 1.8 Å"], "other_endings": ["with LiNbO₃ ending in O, O at 0.7 Å, O at 1.0 Å, Li₂Nb₂ at 1.7 Å (the cut goes through a plane of O₃, and leaves it partly filled, with O), the search's own cells rank 0.23 J/m² behind in the same DFT, and that pair was taken no further", "with Ba₂HfS₄ ending in Ba, S₂ at 0.7 Å, Ba₂ at 1.3 Å, S₂ at 2.3 Å and LiNbO₃ ending in O, O at 0.7 Å, O at 1.0 Å, Li₂Nb₂ at 1.7 Å (the cut goes through a plane of O₃, and leaves it partly filled, with O), the search's own cells rank 0.26 J/m² behind in the same DFT, and that pair was taken no further"], "bonding": "shortest distance across 1.99 Å (O–Hf, the film's atom first); contacts within 1.17 times their covalent radii and 0.7 Å of both atoms' shortest: O–Hf 2.5 per nm² at 1.99–2.00 Å, Nb–S 3.7 per nm² at 2.45–2.85 Å, Li–S 3.7 per nm² at 2.46–2.72 Å, O–Ba 3.7 per nm² at 2.70–3.12 Å", "structure": {"cell_A": [[-2.461, 8.245, 0.0], [-9.844, 0.0, 0.0], [0.0, 0.0, 57.6]], "symbols": "Ba S S Ba Ba S S Hf S Hf S S S Ba Ba S S Ba Ba S S Hf S Hf S S S Ba Ba S S Ba Ba S S Hf S Hf S S S Ba Ba S S Ba Ba S S Hf S Hf S S S Ba Ba S S Ba Ba S S Hf S Hf S S S Ba O O O Li Li Nb Nb O O O O O O Li Li Nb Nb O O O O O O Li Li Nb Nb O O O O O O Li Li Nb Nb O O O O O O Li Li Nb Nb O O O O O O Li Li Nb Nb O O O O O O Li Li Nb Nb O O O O O O Li Li Nb Nb O O O O O O Li Li Nb Nb O O O O O O Li Li Nb Nb O O O O O O Li Li Nb Nb O O O O O O Li Li Nb Nb O O O O O O Li Li Nb Nb O O O O O O Li Li Nb Nb O O O O O O Li Li Nb Nb O O O O O O Li Li Nb Nb O O O", "substrate_atoms": 70, "positions_from_the_learned_potential_A": [[-7.38, 4.72, 6.96], [-9.62, 6.88, 7.18], [-5.14, 6.89, 7.19], [-9.84, 0.33, 8.26], [-4.93, 0.47, 8.48], [-9.56, 3.41, 8.78], [-5.21, 3.46, 8.81], [-9.87, 5.87, 9.43], [-2.46, 5.72, 9.5], [-4.91, 5.89, 9.44], [-7.39, 5.95, 9.81], [-7.49, 0.06, 10.43], [-2.35, 0.1, 10.43], [-7.41, 3.07, 11.33], [-2.44, 3.05, 11.37], [-9.89, 5.14, 11.91], [-4.88, 5.16, 11.91], [-2.46, 7.28, 12.61], [-7.38, 7.28, 12.61], [-9.84, 1.97, 13.52], [-4.92, 1.97, 13.52], [-9.84, 4.41, 14.29], [-2.46, 4.41, 14.29], [-4.92, 4.41, 14.29], [-7.38, 4.41, 14.29], [-9.84, 6.85, 15.05], [-4.92, 6.85, 15.05], [-7.38, 1.54, 15.97], [-2.46, 1.54, 15.97], [-9.84, 3.67, 16.64], [-4.92, 3.67, 16.64], [-2.46, 5.81, 17.3], [-7.38, 5.81, 17.3], [-9.84, 0.5, 18.22], [-4.92, 0.5, 18.22], [-9.84, 2.94, 18.98], [-2.46, 2.94, 18.98], [-4.92, 2.94, 18.98], [-7.38, 2.94, 18.98], [-9.84, 5.38, 19.75], [-4.92, 5.38, 19.75], [-7.38, 0.07, 20.67], [-2.46, 0.07, 20.67], [-9.84, 2.2, 21.33], [-4.92, 2.2, 21.33], [-2.46, 4.34, 22.0], [-7.38, 4.34, 22.0], [-2.46, 7.27, 22.92], [-7.38, 7.27, 22.92], [-9.84, 1.47, 23.68], [-2.46, 1.47, 23.68], [-4.92, 1.47, 23.68], [-7.38, 1.47, 23.68], [-9.84, 3.95, 24.34], [-4.91, 3.94, 24.33], [-9.82, 6.86, 25.38], [-4.92, 6.88, 25.23], [-9.7, 0.9, 26.11], [-5.09, 0.87, 26.06], [-2.48, 2.81, 26.65], [-7.36, 2.98, 26.48], [-2.5, 5.78, 27.25], [-7.25, 5.87, 27.27], [-2.49, 7.95, 28.41], [-2.45, 0.05, 28.08], [-7.35, 8.12, 28.42], [-9.82, 8.17, 28.7], [-9.64, 2.06, 29.54], [-4.84, 2.32, 29.2], [-4.86, 5.38, 29.46], [-11.15, 6.02, 50.49], [-4.91, 5.39, 50.64], [-6.51, 7.48, 50.04], [-7.62, 5.86, 49.68], [-4.81, 3.63, 49.88], [-4.73, 6.54, 49.3], [-5.23, 0.56, 49.37], [-3.27, 5.54, 48.6], [-8.85, 7.09, 48.77], [-7.57, 4.15, 48.83], [-5.94, 6.2, 47.83], [-10.49, 5.04, 47.77], [-5.2, 3.43, 47.64], [-2.57, 5.8, 46.86], [-5.74, 7.9, 46.82], [-9.56, 6.75, 47.08], [-6.54, 4.58, 46.99], [-8.27, 5.51, 46.38], [-7.55, 2.98, 46.1], [-9.06, 8.18, 45.99], [-10.92, 6.11, 45.39], [-5.69, 5.0, 45.35], [-6.46, 7.53, 45.1], [-7.56, 5.76, 44.43], [-4.48, 3.7, 44.41], [-4.65, 6.68, 44.44], [-5.27, 0.49, 44.4], [-3.38, 5.47, 43.74], [-8.77, 7.06, 43.52], [-7.87, 4.05, 43.43], [-6.02, 6.11, 42.84], [-10.62, 5.0, 42.76], [-5.23, 3.41, 42.53], [-2.63, 5.76, 41.87], [-5.71, 7.82, 41.85], [-9.57, 6.68, 41.87], [-6.5, 4.62, 41.84], [-8.3, 5.47, 41.18], [-7.54, 2.94, 40.95], [-9.1, 8.17, 40.87], [-10.94, 6.11, 40.28], [-5.7, 5.0, 40.2], [-6.46, 7.53, 39.97], [-7.56, 5.76, 39.3], [-4.48, 3.7, 39.29], [-4.65, 6.68, 39.31], [-5.27, 0.49, 39.28], [-3.38, 5.47, 38.62], [-8.77, 7.06, 38.39], [-7.87, 4.05, 38.31], [-6.02, 6.11, 37.72], [-10.62, 5.0, 37.63], [-5.23, 3.41, 37.41], [-2.63, 5.76, 36.74], [-5.71, 7.82, 36.72], [-9.57, 6.68, 36.75], [-6.5, 4.62, 36.72], [-8.3, 5.47, 36.05], [-7.54, 2.92, 35.88], [-9.02, 8.11, 35.67], [-10.9, 6.16, 35.17], [-5.77, 5.0, 34.98], [-6.41, 7.55, 34.69], [-7.87, 5.97, 34.33], [-4.32, 3.72, 34.29], [-4.59, 6.73, 34.15], [-5.25, 0.58, 34.06], [-3.41, 5.42, 33.63], [-8.61, 7.13, 32.98], [-8.04, 4.21, 33.4], [-5.73, 6.21, 32.32], [-10.75, 5.01, 32.62], [-5.03, 3.42, 32.48], [-1.82, 5.68, 31.05], [-5.95, 7.94, 31.49], [-9.16, 7.21, 31.15], [-6.49, 4.5, 32.35], [-9.63, 5.64, 30.53], [-7.06, 4.13, 30.69], [-7.4, 7.43, 30.3], [-5.0, 1.9, 50.49], [-8.6, 1.26, 50.64], [-10.2, 3.36, 50.04], [-1.46, 1.74, 49.68], [-10.96, 7.75, 49.88], [-8.42, 2.42, 49.3], [-1.53, 4.68, 49.37], [-6.96, 1.41, 48.6], [-2.7, 2.96, 48.77], [-1.42, 0.02, 48.83], [-9.63, 2.07, 47.83], [-4.34, 0.91, 47.77], [-11.35, 7.56, 47.64], [-6.26, 1.67, 46.86], [-9.43, 3.78, 46.82], [-3.41, 2.63, 47.08], [-0.39, 0.46, 46.99], [-2.12, 1.39, 46.38], [-3.86, 7.11, 46.1], [-2.91, 4.06, 45.99], [-4.77, 1.99, 45.39], [-9.39, 0.88, 45.35], [-10.15, 3.41, 45.1], [-1.4, 1.63, 44.43], [-10.63, 7.82, 44.41], [-8.34, 2.55, 44.44], [-1.58, 4.62, 44.4], [-7.07, 1.35, 43.74], [-2.62, 2.94, 43.52], [-4.17, 8.17, 43.43], [-9.71, 1.99, 42.84], [-4.47, 0.88, 42.76], [-11.38, 7.53, 42.53], [-6.33, 1.63, 41.87], [-9.4, 3.7, 41.85], [-3.42, 2.55, 41.87], [-0.35, 0.49, 41.84], [-2.15, 1.35, 41.18], [-3.85, 7.06, 40.95], [-2.94, 4.05, 40.87], [-4.79, 1.99, 40.28], [-9.39, 0.88, 40.2], [-10.15, 3.41, 39.97], [-1.4, 1.63, 39.3], [-10.63, 7.82, 39.29], [-8.34, 2.55, 39.31], [-1.58, 4.62, 39.28], [-7.07, 1.35, 38.62], [-2.62, 2.94, 38.39], [-4.17, 8.17, 38.31], [-9.71, 1.99, 37.72], [-4.47, 0.88, 37.63], [-11.38, 7.53, 37.41], [-6.33, 1.63, 36.74], [-9.4, 3.7, 36.72], [-3.42, 2.55, 36.75], [-0.35, 0.49, 36.72], [-2.15, 1.35, 36.05], [-3.85, 7.09, 35.82], [-2.98, 4.07, 35.8], [-4.75, 2.0, 35.15], [-9.35, 0.84, 35.05], [-10.16, 3.36, 34.94], [-1.4, 1.63, 34.2], [-10.48, 7.69, 33.92], [-8.43, 2.47, 34.31], [-1.58, 4.62, 34.2], [-7.05, 1.45, 33.55], [-2.53, 2.89, 33.31], [-3.81, 8.12, 33.12], [-9.63, 2.1, 32.59], [-4.46, 0.96, 32.46], [-10.87, 8.04, 31.74], [-7.19, 2.36, 29.98], [-9.56, 3.94, 31.55], [-3.33, 2.62, 31.64], [-0.33, 0.67, 31.5], [-2.22, 1.18, 31.05], [-2.95, 7.29, 30.22], [-2.87, 4.12, 30.74]], "relaxed_positions_A": [[-7.38, 4.72, 6.96], [-9.62, 6.88, 7.18], [-5.14, 6.89, 7.19], [-9.84, 0.33, 8.26], [-4.93, 0.47, 8.48], [-9.56, 3.41, 8.78], [-5.21, 3.46, 8.81], [-9.87, 5.87, 9.43], [-2.46, 5.72, 9.5], [-4.91, 5.89, 9.44], [-7.39, 5.95, 9.81], [-7.49, 0.06, 10.43], [-2.35, 0.1, 10.43], [-7.41, 3.07, 11.33], [-2.44, 3.05, 11.37], [-9.89, 5.14, 11.91], [-4.88, 5.16, 11.91], [-2.46, 7.28, 12.61], [-7.38, 7.28, 12.61], [-9.84, 1.97, 13.52], [-4.92, 1.97, 13.52], [-9.84, 4.41, 14.29], [-2.46, 4.41, 14.29], [-4.92, 4.41, 14.29], [-7.38, 4.41, 14.29], [-9.84, 6.85, 15.05], [-4.92, 6.85, 15.05], [-7.38, 1.54, 15.97], [-2.46, 1.54, 15.97], [-9.84, 3.67, 16.64], [-4.92, 3.67, 16.64], [-2.46, 5.81, 17.3], [-7.38, 5.81, 17.3], [-9.84, 0.5, 18.22], [-4.92, 0.5, 18.22], [-9.84, 2.94, 18.98], [-2.46, 2.94, 18.98], [-4.92, 2.94, 18.98], [-7.38, 2.94, 18.98], [-9.84, 5.38, 19.75], [-4.92, 5.38, 19.75], [-7.38, 0.07, 20.67], [-2.46, 0.07, 20.67], [-9.84, 2.2, 21.33], [-4.92, 2.2, 21.33], [-2.46, 4.34, 22.0], [-7.38, 4.34, 22.0], [-2.46, 7.27, 22.92], [-7.38, 7.27, 22.92], [-9.84, 1.47, 23.68], [-2.46, 1.47, 23.68], [-4.92, 1.47, 23.68], [-7.38, 1.47, 23.68], [-9.84, 3.94, 24.38], [-4.91, 3.93, 24.37], [-9.82, 6.86, 25.35], [-4.92, 6.88, 25.23], [-9.71, 0.88, 26.12], [-5.08, 0.86, 26.06], [-2.48, 2.81, 26.64], [-7.37, 2.97, 26.47], [-2.48, 5.79, 27.28], [-7.25, 5.87, 27.29], [-2.49, 7.97, 28.4], [-2.45, 0.05, 28.1], [-7.35, 8.12, 28.42], [-9.82, 8.18, 28.71], [-9.65, 2.09, 29.55], [-4.83, 2.33, 29.22], [-4.85, 5.4, 29.46], [-11.16, 6.02, 50.51], [-4.92, 5.38, 50.66], [-6.52, 7.47, 50.06], [-7.63, 5.85, 49.7], [-4.82, 3.62, 49.9], [-4.74, 6.54, 49.32], [-5.24, 0.55, 49.38], [-3.28, 5.53, 48.61], [-8.86, 7.08, 48.79], [-7.59, 4.14, 48.84], [-5.95, 6.19, 47.85], [-10.5, 5.03, 47.79], [-5.21, 3.43, 47.66], [-2.58, 5.79, 46.88], [-5.75, 7.9, 46.84], [-9.57, 6.74, 47.1], [-6.56, 4.57, 47.01], [-8.29, 5.5, 46.4], [-7.56, 2.98, 46.11], [-9.07, 8.18, 46.01], [-10.94, 6.1, 45.41], [-5.71, 5.0, 45.37], [-6.47, 7.52, 45.11], [-7.57, 5.75, 44.45], [-4.49, 3.69, 44.43], [-4.66, 6.67, 44.45], [-5.28, 0.48, 44.42], [-3.39, 5.46, 43.76], [-8.79, 7.05, 43.53], [-7.88, 4.04, 43.45], [-6.03, 6.1, 42.86], [-10.63, 4.99, 42.78], [-5.24, 3.4, 42.55], [-2.65, 5.75, 41.88], [-5.72, 7.81, 41.87], [-9.59, 6.67, 41.89], [-6.51, 4.61, 41.86], [-8.31, 5.46, 41.2], [-7.56, 2.93, 40.97], [-9.11, 8.16, 40.89], [-10.95, 6.1, 40.3], [-5.71, 4.99, 40.21], [-6.47, 7.52, 39.99], [-7.57, 5.75, 39.32], [-4.49, 3.69, 39.3], [-4.66, 6.67, 39.33], [-5.28, 0.48, 39.3], [-3.39, 5.46, 38.63], [-8.79, 7.05, 38.41], [-7.88, 4.04, 38.32], [-6.03, 6.1, 37.74], [-10.63, 4.99, 37.65], [-5.24, 3.4, 37.43], [-2.65, 5.75, 36.76], [-5.72, 7.81, 36.74], [-9.59, 6.67, 36.77], [-6.51, 4.61, 36.73], [-8.31, 5.46, 36.07], [-7.55, 2.92, 35.9], [-9.02, 8.1, 35.7], [-10.9, 6.14, 35.18], [-5.78, 4.99, 35.01], [-6.41, 7.55, 34.72], [-7.87, 5.96, 34.35], [-4.33, 3.71, 34.3], [-4.59, 6.74, 34.15], [-5.25, 0.57, 34.07], [-3.42, 5.41, 33.66], [-8.61, 7.13, 33.0], [-8.03, 4.19, 33.41], [-5.73, 6.22, 32.34], [-10.76, 5.01, 32.62], [-5.03, 3.43, 32.48], [-1.8, 5.69, 31.03], [-5.95, 7.95, 31.49], [-9.15, 7.22, 31.16], [-6.49, 4.51, 32.34], [-9.6, 5.65, 30.56], [-7.06, 4.16, 30.69], [-7.39, 7.45, 30.3], [-5.01, 1.89, 50.51], [-8.61, 1.26, 50.66], [-10.21, 3.35, 50.06], [-1.48, 1.73, 49.7], [-10.98, 7.74, 49.9], [-8.43, 2.41, 49.32], [-1.55, 4.67, 49.38], [-6.97, 1.4, 48.61], [-2.71, 2.96, 48.79], [-1.43, 0.02, 48.84], [-9.65, 2.07, 47.85], [-4.35, 0.9, 47.79], [-11.36, 7.55, 47.66], [-6.28, 1.67, 46.88], [-9.44, 3.77, 46.84], [-3.42, 2.62, 47.1], [-0.4, 0.45, 47.01], [-2.13, 1.38, 46.4], [-3.87, 7.1, 46.11], [-2.92, 4.05, 46.01], [-4.78, 1.98, 45.41], [-9.4, 0.87, 45.37], [-10.16, 3.4, 45.11], [-1.42, 1.62, 44.45], [-10.64, 7.81, 44.43], [-8.36, 2.54, 44.45], [-1.59, 4.61, 44.42], [-7.08, 1.34, 43.76], [-2.63, 2.93, 43.53], [-4.19, 8.16, 43.45], [-9.72, 1.98, 42.86], [-4.48, 0.87, 42.78], [-11.39, 7.52, 42.55], [-6.34, 1.62, 41.88], [-9.41, 3.69, 41.87], [-3.43, 2.54, 41.89], [-0.36, 0.48, 41.86], [-2.16, 1.34, 41.2], [-3.86, 7.05, 40.97], [-2.96, 4.04, 40.89], [-4.8, 1.98, 40.3], [-9.4, 0.87, 40.21], [-10.16, 3.4, 39.99], [-1.42, 1.62, 39.32], [-10.64, 7.81, 39.3], [-8.36, 2.54, 39.33], [-1.59, 4.61, 39.3], [-7.08, 1.34, 38.63], [-2.63, 2.93, 38.41], [-4.19, 8.16, 38.32], [-9.72, 1.98, 37.74], [-4.48, 0.87, 37.65], [-11.39, 7.52, 37.43], [-6.34, 1.62, 36.76], [-9.41, 3.69, 36.74], [-3.43, 2.54, 36.77], [-0.36, 0.48, 36.73], [-2.16, 1.34, 36.07], [-3.85, 7.09, 35.84], [-2.98, 4.06, 35.83], [-4.75, 2.0, 35.17], [-9.36, 0.83, 35.07], [-10.17, 3.36, 34.95], [-1.41, 1.63, 34.19], [-10.49, 7.68, 33.93], [-8.44, 2.46, 34.32], [-1.59, 4.61, 34.21], [-7.06, 1.44, 33.58], [-2.54, 2.89, 33.31], [-3.8, 8.12, 33.14], [-9.62, 2.09, 32.62], [-4.46, 0.96, 32.47], [-10.86, 8.04, 31.74], [-7.18, 2.38, 29.96], [-9.56, 3.94, 31.55], [-3.33, 2.63, 31.63], [-0.32, 0.68, 31.49], [-2.21, 1.18, 31.08], [-2.94, 7.31, 30.22], [-2.85, 4.13, 30.75]], "largest_force_eV_per_A": 0.052}, "notes_on_the_results": {"warnings": ["Ba₂HfS₄'s bare levels, and so the dipole, are those of its partly filled plane, and may be far from a real surface's. So may the line-up, where the crystals hardly bond.", "The joined cell has rearranged, moving an atom of Li in LiNbO₃ by 2.0 Å, and another search could end elsewhere.", "The crystals have begun to react or mix, and the values include that. These atoms have lost at least half of their shortest bonds to their own crystal, and are bonded to the other: 1 Li of LiNbO₃ (from O to S).", "Alone, the slab of LiNbO₃ has rearranged, moving an atom of O by 2.9 Å. Its bare levels are that slab's, and the work is measured against it.", "The joined cell is the search's own, and wasn't started again from the lower bare film, so it may not be the lowest. A lower one would have a higher work, and could have another line-up and dipole.", "The comparison with measurements had each search's own bare slabs and joined cell, so it doesn't test a work that is found this way.", "The comparison with measurements had no search of the whole zone, and took every spin–orbit shift from r²SCAN, so it doesn't test how the edges of LiNbO₃ are found here."]}, "run_times": ["structure search with the learned potential PET-MAD and D3 (230 atoms): 1,008 s on 16 vCPUs (Intel Xeon).", "r²SCAN+rVV10 potentials and edges of a bulk crystal in our DFT code, 2 runs (7 to 10 atoms): 6 to 10 s each on 16 vCPUs (AMD EPYC).", "HSE06 band edges of a bulk crystal in our DFT code, 2 runs (7 to 10 atoms): 9 s each on 16 vCPUs (AMD EPYC).", "r²SCAN+rVV10 relaxation of a slab in our DFT code, 7 runs (70 to 230 atoms): 109 to 1,127 s each on 16 vCPUs (Intel Xeon).", "r²SCAN+rVV10 single point of a slab in our DFT code, 7 runs (70 to 230 atoms): 43 to 697 s each on 16 vCPUs (Intel Xeon).", "r²SCAN+rVV10 relaxation of the film that starts from the table's slab in our DFT code (160 atoms): 295 s on 16 vCPUs (Intel Xeon).", "r²SCAN+rVV10 single point of the film that starts from the table's slab in our DFT code (160 atoms): 87 s on 16 vCPUs (Intel Xeon).", "HSE06 band edges of Ba₂HfS₄, at listed points and over the zone, in our DFT code (7 atoms): 13 s on 16 vCPUs (AMD EPYC).", "HSE06 band edges of LiNbO₃, at listed points and over the zone, in our DFT code (10 atoms): 19 s on 16 vCPUs (AMD EPYC)."]}